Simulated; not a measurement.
{"property": "cleavage with guests", "host": "Al", "host_structure": "fcc", "plane": "(1 1 1)", "guest": "Zn on Al sites", "coverage": "3.63 per nm², which is 1 in 4 of the plane's own cells", "series": ["The cleavage of fcc Al on (1 1 1), with guests on Al sites, 1 in 4 cells", "The cleavage of fcc Al on (1 1 1), with Zn on Al sites"], "definition": "The guests lie in an ordered sheet at the cut. The work of separation is the energy to part the crystal at a cut, per unit area, and so is the sum of the two new faces' energies. The rigid one moves the two sides apart with no atom relaxed, and the traction is its slope with the opening. The relaxed work's change for each guest is the guest's energy on the new face less that in the crystal, which is the segregation energy in Rice and Wang's theory of embrittlement. A negative one weakens the crystal. The number of guests is fixed, as in a fast fracture, and every cell is neutral. The relaxed work takes them from their lowest form in the crystal to their lowest on a face, and the rigid one parts the crystal as it has relaxed around them. The rigid values are those of one cut. The cut one layer further along, or one that leaves the guests on the other half, can be weaker. Other defects of the same atoms in the crystal, such as an interstitial guest beside a vacancy, weren't searched, and may be lower. The z axis is the plane's normal, so a slab's upper face is (1 1 1).", "method": "r²SCAN in VASP 6.6.1 (a patched build), on 28 sites that are 16.1 Å thick, in a cell of 5.64 × 5.64 Å at 60°, with about 12.5 Å of vacuum once they're apart. The learned potential PET-MAD ranked the plane's cuts, of which r²SCAN's lowest was taken, and searched the clean faces for a reconstruction in this cell. It then relaxed the guest from the faces' outermost Al sites, and from each sort of Al site in the crystal, in 22 relaxations. r²SCAN relaxed the lowest forms, and every value and structure here is DFT's. In the crystal the plane's lattice and the cell's lean were held, and its height relaxed on the coarser mesh, so the traction at no opening isn't quite zero. The guest was given no moment of its own in its relaxations. Proposed forms in which a layer peels off, or a whole dense plane of a clean face slides onto other sites, were left out, since in a metastable crystal they begin another phase. The slab's middle, with 4 of its atoms, was held as in the crystal. The rest was relaxed on 48 k-points, and the energy is on 121 k-points, with Methfessel–Paxton smearing of 0.4 eV and, where its faces differ, a dipole correction. A relaxation had that only if the slab has a gap and its two vacuum levels differ by over 1 eV. The closed cell has the same points in the plane, and its cut was opened by lengthening its third vector, with fewer points along that as it opens, which can move the curve's tail by up to 3% of the work. All values are from plane waves to 600 eV and the PAW datasets Al and Zn_GW. Stresses were corrected for the basis's Pulay stress. The clean cells were run without spin. PBEsol, RPBE and r²SCAN+rVV10 repeated the key energies, and the traction at r²SCAN's peak, as single points on its structures, strained to their own lattices, but for r²SCAN+rVV10, which is on r²SCAN's. The other functionals had the starting moments of r²SCAN's magnetic states, and tried no others. Bader's charges are from critic2. Neighbours are listed out to 3.44 Å, or to 1.22 times the nearest one's distance if that is more, and gaps are those on the k-mesh. There is no spin–orbit coupling, zero-point motion or temperature.", "known_errors": "On the cases calculated so far, the main method missed its check against published measurements, most of them taken from abstracts or at second hand: against solutes' measured enthalpies of segregation to elements' surfaces, the sign was right in 63 of 69. The size was off by 85% (0.33 eV) at the median of 30, and typically 1.7 times the measured one, and the order was right in 87% of the pairs whose measurements differ by over 30%. In a few tests, a finer k-mesh, a thicker slab or single points in a second code, our DFT code, moved a guest's change in the relaxed work by about 0.01 eV, or under 1% of its cell's work. A harder search of 9 random cases moved none by over 0.01 eV. Those forms are included, but a face, or a guest on a site, may have a lower one too. The changes in the rigid work and the traction depend far more on the guest's form, and on how it lies to the cut: with N in AlN, two equally low forms give the first as 0.0 and −1.0 eV. ", "change_in_the_relaxed_work_eV_per_guest": {"r2SCAN": -0.09, "PBEsol": -0.06, "RPBE": -0.14, "r2SCAN+rVV10": -0.07}, "agreement_on_that_change": "The methods agree on the sign. They span 0.08 eV, or 89% of their mean size.", "change_in_the_relaxed_work_percent": {"r2SCAN": -2.7, "PBEsol": -1.9, "RPBE": -5.0, "r2SCAN+rVV10": -1.8}, "change_in_the_rigid_work_eV_per_guest": {"r2SCAN": -0.09, "PBEsol": -0.07, "RPBE": -0.14, "r2SCAN+rVV10": -0.07}, "change_in_the_peak_traction_percent": {"r2SCAN": -2.8, "PBEsol": 0.2, "RPBE": -3.3, "r2SCAN+rVV10": -2.1}, "agreement_on_the_traction's_change": "A method is within 1.5 percentage points of zero, so the sign is unsure. The methods span 3.5 percentage points, or 167% of their mean size.", "relaxed_work_of_separation_J_per_m2": {"with_guests": {"r2SCAN": 1.839, "PBEsol": 1.917, "RPBE": 1.438, "r2SCAN+rVV10": 2.16}, "clean": {"r2SCAN": 1.89, "PBEsol": 1.954, "RPBE": 1.514, "r2SCAN+rVV10": 2.2}}, "peak_traction_GPa": {"with_guests": {"r2SCAN": 13.2, "PBEsol": 12.2, "RPBE": 10.4, "r2SCAN+rVV10": 13.7}, "clean": {"r2SCAN": 13.6, "PBEsol": 12.1, "RPBE": 10.8, "r2SCAN+rVV10": 14.0}}, "cut": {"bonds_broken_in_the_cell": "12 Al–Al of 2.82 Å", "outermost_atoms": "4 Al on both faces", "gap_between_its_atomic_planes_ang": 2.3}, "perfect_crystal_r2SCAN": {"space_group": "Fm-3m (225)", "conventional_cell_to_which_the_indices_refer": {"a_ang": 3.988}, "atoms": [{"element": "Al", "neighbours_ang": "12 Al at 2.820", "bader_charge_e": 0.0}]}, "guest_in_the_crystal_r2SCAN": {"distance_from_the_cut's_middle_ang": 1.15, "neighbours_ang": "6 Al at 2.809, 6 Al at 2.820", "bader_charge_e": -0.6, "expansion_along_the_normal_ang": -0.01, "starts_on_the_coarser_mesh": [{"start": "one of the search's", "ended": "as the one given"}], "structure": {"cell_ang": [[5.64, 0.0, 0.0], [2.82, 4.884, 0.0], [-2.82, -1.628, 16.105]], "atoms_ang": ["Al 1.410 0.814 1.147", "Al 2.820 1.628 3.446", "Al 4.230 2.442 5.753", "Al 5.641 3.257 8.052", "Al 7.050 4.070 10.358", "Al 8.461 4.885 12.664", "Al 2.821 3.256 1.140", "Al 4.230 4.070 3.446", "Al 5.641 4.884 5.752", "Al 7.050 5.698 8.052", "Al 8.460 6.513 10.358", "Al 9.870 7.326 12.664", "Al 11.280 8.141 14.954", "Al 4.230 0.815 1.140", "Al 5.640 1.628 3.446", "Al 7.050 2.443 5.752", "Al 8.459 3.257 8.052", "Al 9.870 4.071 10.358", "Al 11.279 4.885 12.664", "Al 12.690 5.699 14.954", "Al 5.639 3.256 1.140", "Al 7.050 4.070 3.446", "Al 8.459 4.884 5.752", "Al 9.870 5.699 8.051", "Al 11.280 6.513 10.358", "Al 12.690 7.327 12.657", "Al 14.100 8.141 14.954", "Zn 9.870 5.699 14.954"]}}, "guest_on_a_face_r2SCAN": {"face": "upper", "height_over_the_host's_outermost_atom_ang": -0.01, "neighbours_ang": "7 Al at 2.821, 2 Al at 2.835", "bader_charge_e": -0.44, "work_function_eV": 4.09, "starts_on_the_coarser_mesh": [{"start": "one of the search's", "ended": "as the one given"}], "structure": {"cell_ang": [[5.64, 0.0, 0.0], [2.82, 4.884, 0.0], [0.0, 0.0, 26.3]], "atoms_ang": ["Al 1.408 0.811 6.199", "Al 2.819 1.626 8.531", "Al 4.228 2.441 10.840", "Al 5.638 3.256 13.158", "Al 7.048 4.073 15.493", "Al 8.460 4.890 17.788", "Al 2.819 3.252 6.196", "Al 4.228 4.068 8.531", "Al 5.639 4.883 10.840", "Al 7.048 5.699 13.158", "Al 8.459 6.515 15.488", "Al 9.869 7.329 17.789", "Al 11.280 8.151 20.119", "Al 4.228 0.812 6.196", "Al 5.638 1.626 8.531", "Al 7.048 2.441 10.840", "Al 8.459 3.256 13.158", "Al 9.869 4.074 15.488", "Al 11.277 4.890 17.788", "Al 12.689 5.710 20.119", "Al 5.638 3.252 6.196", "Al 7.048 4.068 8.528", "Al 8.458 4.883 10.840", "Al 9.869 5.699 13.158", "Al 11.278 6.515 15.488", "Al 12.689 7.332 17.784", "Al 14.097 8.151 20.119", "Zn 9.869 5.713 20.108"]}}, "clean_slab_r2SCAN": {"work_function_eV": 4.08, "largest_move_from_the_crystal's_sites_ang": 0.04}, "rigid_opening_with_guests_r2SCAN": {"columns": ["opening_ang", "energy_J_per_m2", "traction_GPa"], "rows": ["0 | 0.0 | 0.18", "0.25 | 0.161 | 10.8", "0.45 | 0.408 | 13.2", "0.49 | 0.461 | 13.2", "0.65 | 0.669 | 12.5", "0.9 | 0.954 | 10.1", "1.4 | 1.346 | 5.72", "2.2 | 1.646 | 2.36", "apart | 1.838 | –"]}, "rigid_opening_clean_r2SCAN": {"columns": ["opening_ang", "energy_J_per_m2", "traction_GPa"], "rows": ["0 | 0.0 | 0.33", "0.25 | 0.172 | 11.3", "0.45 | 0.427 | 13.6", "0.65 | 0.695 | 12.9", "0.9 | 0.986 | 10.3", "1.4 | 1.387 | 5.84", "2.2 | 1.692 | 2.41", "apart | 1.893 | –"]}, "run_times": ["r²SCAN relaxation of the crystal, in VASP (1 atoms): 97 s on 16 vCPUs (AMD EPYC).", "a search of cuts and their faces on the learned potential PET-MAD (7 atoms): 77 s on 16 vCPUs (AMD EPYC).", "r²SCAN relaxation of a slab, in VASP (7 atoms): 46 s on 16 vCPUs (AMD EPYC).", "r²SCAN relaxation of a slab, from a shake, in VASP (7 atoms): 198 s on 16 vCPUs (AMD EPYC).", "a search of faces in a wider cell on the learned potential PET-MAD (28 atoms): 206 s on 16 vCPUs (AMD EPYC).", "r²SCAN relaxation of a slab, in VASP, 2 runs (28 atoms): 111 to 349 s each on 32 vCPUs (AMD EPYC).", "r²SCAN relaxation of a slab, from a shake, in VASP (28 atoms): 769 s on 32 vCPUs (AMD EPYC).", "a search of a guest's sites on the learned potential PET-MAD (28 atoms): 73 s on 16 vCPUs (AMD EPYC).", "r²SCAN single point of the closed cell, in VASP, 3 runs (28 atoms): 97 to 527 s each on 32 vCPUs (AMD EPYC, Intel Xeon).", "r²SCAN single point of a slab, in VASP, 4 runs (28 atoms): 176 to 329 s each on 32 vCPUs (AMD EPYC, Intel Xeon).", "r²SCAN single point of a partly opened cut, in VASP, 13 runs (28 atoms): 197 to 345 s each on 32 vCPUs (AMD EPYC, Intel Xeon).", "PBEsol relaxation of the crystal, in VASP (1 atoms): 20 s on 16 vCPUs (AMD EPYC).", "PBEsol single point of the closed cell, in VASP, 2 runs (28 atoms): 147 to 165 s each on 32 vCPUs (AMD EPYC).", "PBEsol single point of a slab, in VASP, 4 runs (28 atoms): 73 to 227 s each on 32 vCPUs (AMD EPYC, Intel Xeon).", "PBEsol single point of a partly opened cut, in VASP, 2 runs (28 atoms): 100 to 104 s each on 32 vCPUs (AMD EPYC, Intel Xeon).", "RPBE relaxation of the crystal, in VASP (1 atoms): 23 s on 16 vCPUs (AMD EPYC).", "RPBE single point of the closed cell, in VASP, 2 runs (28 atoms): 101 to 130 s each on 32 vCPUs (AMD EPYC).", "RPBE single point of a slab, in VASP, 4 runs (28 atoms): 60 to 183 s each on 32 vCPUs (AMD EPYC, Intel Xeon).", "RPBE single point of a partly opened cut, in VASP, 2 runs (28 atoms): 137 to 160 s each on 32 vCPUs (AMD EPYC, Intel Xeon).", "r²SCAN+rVV10 single point of the closed cell, in VASP, 2 runs (28 atoms): 144 to 265 s each on 32 vCPUs (AMD EPYC, Intel Xeon).", "r²SCAN+rVV10 single point of a slab, in VASP, 4 runs (28 atoms): 183 to 409 s each on 32 vCPUs (AMD EPYC).", "r²SCAN+rVV10 single point of a partly opened cut, in VASP, 2 runs (28 atoms): 382 to 519 s each on 32 vCPUs (AMD EPYC).", "r²SCAN relaxation of the crystal with its guest, in VASP (28 atoms): 123 s on 32 vCPUs (Intel Xeon)."]}